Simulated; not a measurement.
{"formula": "Zr5SbP2", "space_group": "I4/mcm", "property": "plasma frequency and Fermi velocity", "method": {"name": "r²SCAN", "program": "The DFT code and BoltzTraP2 26.3.1", "known_error": "In our tests on 28 metals, its plasma frequencies missed the measured ones by 13% in the median and were mostly too high, most of all in the magnets Fe and FeSn, at 1.7 and 2.6 times the measured."}, "notes": ["BoltzTraP2 interpolated the bands from 452 irreducible k-points. The sums over the Fermi surface are at 300 K, without spin–orbit coupling. The plasma frequency is Drude's, unscreened. All electrons are taken to have one mean free path λ, which isn't calculated. Correlations that make electrons heavier are left out."], "values": {"plasma_frequency_eV": 2.23, "rms_fermi_velocity_1e5_m_per_s": 2.94, "resistivity_times_mean_free_path_1e-16_ohm_m2": 31.2, "lowest_plasma_frequency_eV": 2.03, "highest_plasma_frequency_eV": 2.58, "resistivity_times_mean_free_path_along_best_axis_1e-16_ohm_m2": 25.0, "resistivity_times_mean_free_path_along_worst_axis_1e-16_ohm_m2": 35.6}, "structure": {"cell": {"a": 7.031, "c": 12.626}, "sites": [["Zr", "4c", 0, 0, 0], ["Zr", "16l", 0.1576, 0.6576, 0.1394], ["Sb", "4a", 0, 0, 0.25], ["P", "8h", 0.3574, 0.8574, 0]], "relaxed_in": "r²SCAN", "starting_structure": "a guess, made by putting other elements into another crystal's structure, and relaxing or resizing it with learned potentials"}, "ground_state": {"method": "r²SCAN", "program": "dft", "energy_above_hull_meV_per_atom": 0, "magnetic_order": "none"}, "notes_on_the_results": {"notes": ["The plasma frequency is 2.03 eV in the ab plane and 2.58 along c, with a root mean square of 2.23. On their own k-mesh, these sums have 0.43 states per eV and atom at the Fermi level.", "The resistivity times λ is 35.6 × 10⁻¹⁶ Ω m² in the ab plane and 25.0 along c, with a harmonic mean of 31.2."]}, "run_times": {"this_property": ["r²SCAN single point with band energies, 7 runs (16 atoms, 144 k-points): from 9 s (bands at 30 k-points) to 37 s (bands at 320 k-points) on 16 vCPUs (AMD EPYC), summing to 2.9 min.", "BoltzTraP2, band interpolation and Boltzmann transport, 4 runs (16 atoms, 8 bands): from 3 s (180 irreducible k-points) to 5 s (452 irreducible k-points) on 4 vCPUs (AMD EPYC), summing to 16 s.", "Together these used 47 vCPU-minutes."]}}